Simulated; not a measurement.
{"formula": "Ba3CaRuO6", "space_group": "R-3c", "property": "Bader charges", "method": {"name": "r²SCAN, with Bader's analysis of the density", "program": "our DFT code", "known_error": "In our tests on over 100 crystals, our DFT code's and VASP's mean charges of an element differed by 0.01 e in the median, and by about 0.3 e at most, in perchlorates, where our DFT code's match a calculation with all the electrons."}, "notes": ["A Bader charge is not an oxidation state: in a salt it's usually smaller, and in an alloy it also counts how the atoms share the space.", "Our own script averages the atoms' charges, and gives any maximum of the density on a bond between two like atoms of a non-metal or metalloid to those atoms.", "The remaining notes are on the crystal's structure and ground state.", "r²SCAN can choose the wrong magnetic order, or give one to a crystal that really has none."], "caution": "The crystal's structure or ground state is in some doubt; see the notes after the results.", "values": {"mean_charges_e": {"Ba": 1.53, "Ca": 1.51, "Ru": 1.72, "O": -1.3}, "mean_basin_volumes_Å3": {"Ba": 23.3, "Ca": 12.2, "Ru": 10.7, "O": 14.2}}, "structure": {"cell": {"a": 10.308, "c": 11.613}, "sites": [["Ba", "18e", 0.361, 0, 0.25], ["Ca", "6a", 0, 0, 0.25], ["Ru", "6b", 0, 0, 0], ["O", "36f", 0.0198, 0.1686, 0.3956]], "relaxed_in": "r²SCAN", "starting_structure": "a guess, made by putting other elements into another crystal's structure, and relaxing or resizing it with learned potentials"}, "ground_state": {"method": "r²SCAN", "program": "our DFT code", "energy_above_hull_meV_per_atom": 0, "magnetic_order": "antiferromagnetic"}, "notes_on_the_results": {"notes": ["The remaining notes are on the crystal's structure and ground state.", "Without a U, the gap in r²SCAN of a compound with moments on an open d shell can be several times too narrow.", "The ground state leaves out spin–orbit coupling, which is strong on Ru, and can change or remove the moments, and with them the order and any gap."]}, "run_times": {"this_property": ["Our DFT code, r²SCAN single point with Bader charges (22 atoms, 112 k-points, spin-polarised): 28 s on 16 vCPUs (AMD EPYC)."]}}